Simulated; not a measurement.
{"formula": "Sr8Y", "space_group": "I4/mmm", "property": "plasma frequency and Fermi velocity", "method": {"name": "r²SCAN", "program": "The DFT code and BoltzTraP2 26.3.1", "known_error": "In our tests on 28 metals, its plasma frequencies missed the measured ones by 13% in the median and were mostly too high, most of all in the magnets Fe and FeSn, at 1.7 and 2.6 times the measured."}, "notes": ["BoltzTraP2 interpolated the bands from 780 irreducible k-points. The sums over the Fermi surface are at 300 K, without spin–orbit coupling. The plasma frequency is Drude's, unscreened. All electrons are taken to have one mean free path λ, which isn't calculated. Correlations that make electrons heavier are left out.", "These are the figures of the magnetic order that is given, and can change much with that order.", "The remaining notes are on the crystal's structure and ground state.", "r²SCAN can give a metal moments that are too large, or that the real one lacks, and can choose the wrong order."], "caution": "The crystal's structure or ground state is in some doubt; see the notes after the results.", "structure": {"cell": {"a": 12.349, "c": 6.245}, "sites": [["Sr", "8h", 0.3408, 0.3408, 0], ["Sr", "8i", 0.3242, 0, 0], ["Y", "2a", 0, 0, 0]], "relaxed_in": "r²SCAN", "starting_structure": "a guess, made by putting other elements into a known structure and scaling its cell"}, "values": {"plasma_frequency_eV": 1.99, "rms_fermi_velocity_1e5_m_per_s": 3.05, "resistivity_times_mean_free_path_1e-16_ohm_m2": 42.6, "lowest_plasma_frequency_eV": 1.69, "highest_plasma_frequency_eV": 2.12, "resistivity_times_mean_free_path_along_best_axis_1e-16_ohm_m2": 37.0, "resistivity_times_mean_free_path_along_worst_axis_1e-16_ohm_m2": 61.1, "spin_polarisation_of_current_percent": -18}, "ground_state": {"method": "r²SCAN", "program": "dft", "energy_above_hull_meV_per_atom": 87, "magnetic_order": "ferromagnetic", "kind_of_order_is_decided_in_this_method": false}, "notes_on_the_results": {"notes": ["The plasma frequency is 2.12 eV in the ab plane and 1.69 along c, with a root mean square of 1.99.", "The resistivity times λ is 37.0 × 10⁻¹⁶ Ω m² in the ab plane and 61.1 along c, with a harmonic mean of 42.6.", "The mean plasma frequency is 1.27 eV for the majority spin and 1.53 eV for the minority spin, which add in squares. In these sums the two spins have 0.49 and 0.37 states per eV and atom, with root-mean-square velocities of 2.59 and 3.56 × 10⁵ m/s. With one relaxation time, the current's spin polarisation is 18%, in favour of the minority spin.", "The remaining notes are on the crystal's structure and ground state.", "The magnetic order is undecided, since the lowest states are too close to rank with confidence."]}, "run_times": {"this_property": ["r²SCAN single point with band energies, 7 runs (9 atoms, 180 k-points, spin-polarised): from 26 s (bands at 26 k-points) to 81 s (bands at 780 k-points) on 16 vCPUs (AMD EPYC), summing to 6.3 min.", "BoltzTraP2, band interpolation and Boltzmann transport, 4 runs (9 atoms, 19 bands): from 3 s (26 irreducible k-points) to 14 s (780 irreducible k-points) on 4 vCPUs (AMD EPYC), summing to 28 s.", "Together these used 1.7 vCPU-hours."]}}